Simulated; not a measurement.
{"material": "R3c LiNbO₃(11-20) on P3₁21 Te(10-10)", "family": "junctions of semiconductors and insulators", "design": {"substrate": "Te", "film": "LiNbO3", "fit": 1}, "method": "One abrupt interface between two stoichiometric slabs in vacuum, at 0 K, with the film strained to the substrate. Indices are on the axes of each space group's standard setting. Each crystal was relaxed beforehand in r²SCAN+rVV10 in VASP. The learned potential PET-MAD ranked its faces and endings, and with D3 chose the arrangement, and but for magnetic metals and some other magnets set the film's thinning and inner displacements and each slab's far face, which DFT holds as they are. r²SCAN+rVV10 in our DFT code (PAW, 480 eV, dipole correction) relaxed up to 6 Å on each side of the interface, and the same atoms of each slab alone, for up to three pairs of endings. The values are those of the pair with the highest work of separation less the cost of its two cuts, which is the potential's less what the bare slabs gain in DFT. Band edges are those of the unstrained bulk crystals in HSE06, plus any spin–orbit shift from r²SCAN in VASP, lined up by the atoms' potentials in each slab's middle, and followed to the interface along any field there.", "check_against_measurements": {"summary": "The valence offsets were compared with published measurements on 103 pairs, whatever face was measured, and the conduction offsets on 40, many of them derived from measured gaps. They were 0.91 and 0.93 eV off (root mean square). Half of the valence offsets were within 0.38 eV, but 19 missed by over 1 eV, and the worst by 3.9 eV. Sorted afterwards, those with a face that is said to be made neutral by a partly filled plane, or with a warning of a field, did no better than predicting no change, and those with a gap of over 6 eV were about 1.2 eV off. The work and the dipole are unchecked. About a fifth of the library was added after this comparison: most of its magnets, ordered alloys and semimetals, every crystal of over 24 atoms, and those with Pr, Nd or a noble gas.", "properties": {"valence offset": {"bar": "missed, with a mean error in a change of 0.92 eV, against a bar of 0.35 and 1.76 for predicting no change", "least_change_taken_as_resolved": "0.95 eV"}, "conduction offset": {"bar": "missed, with a mean error in a change of 0.70 eV, against a bar of 0.35 and 1.42 for predicting no change", "least_change_taken_as_resolved": "0.95 eV"}}}, "known_limit": "Our DFT code often warns that a k-mesh, which is shifted off Γ, lacks the crystal's symmetry. For 107 bulk crystals with that warning, the HSE06 gaps were within 0.1 eV of VASP's. Its effect on the slabs is untested.", "warnings": ["Nothing tests how far the two crystals would react in time, or whether this interface could be grown. Other faces, endings or oxygen contents can give very different values."], "caution": "Some of these results are doubtful; see the notes after them.", "substrate": {"formula": "Te", "space_group": "P3_121", "lattice_lengths_A": [4.467, 4.467, 5.95], "face": "(10-10)", "cells_in_the_ending": 1, "outer_planes_before_relaxing": "Te, Te at 1.0 Å, Te at 2.1 Å", "hse06_gap_eV": 0.41, "r2scan_rvv10_gap_without_spin_orbit_coupling_eV": 0.34, "spin_orbit_coupling_included": true, "bare_ionisation_energy_eV": 4.7, "bare_electron_affinity_eV": 4.29}, "film": {"formula": "LiNbO3", "space_group": "R3c", "lattice_lengths_A": [5.112, 5.112, 13.817], "face": "(11-20)", "cells_in_the_ending": 1, "outer_planes_before_relaxing": "O, O at 0.7 Å, O at 1.0 Å, Li₂Nb₂ at 1.7 Å (the cut goes through a plane of O₃, and leaves it partly filled, with O)", "on_the_relaxed_bare_face": "each element's outermost atom lies at a depth of 0.0 Å for O, 1.1 Å for Nb and 1.3 Å for Li", "note": "The lattice lengths are the unstrained crystal's, and the bare levels the strained film's.", "hse06_gap_eV": 5.04, "r2scan_rvv10_gap_without_spin_orbit_coupling_eV": 4.02, "spin_orbit_coupling_included": true, "bare_ionisation_energy_eV": 8.89, "bare_electron_affinity_eV": 3.85}, "fit": "2 cells of LiNbO₃(11-20) on 3 of Te(10-10), with [2-201] along [1-21-3], in 79.7 Å² and 214 atoms; the film is strained by +0.8% and −3.0% in the plane and +1.1% along its normal", "values": {"valence_offset_eV": -3.74, "conduction_offset_eV": 0.88, "work_of_separation_J_per_m2": 0.3, "shortest_distance_across_A": 2.72, "interface_dipole_eV": 0.44, "alignment": "straddling (type I), with the lower conduction edge in Te and the higher valence edge in Te"}, "standard_errors": {}, "definitions": {"valence_offset_eV": "The film's valence edge less the substrate's.", "conduction_offset_eV": "The film's conduction edge less the substrate's.", "work_of_separation_J_per_m2": "The energy to part the interface into two relaxed slabs, with the film still strained.", "shortest_distance_across_A": "The shortest distance between an atom of the substrate and one of the film.", "interface_dipole_eV": "How far joining raises the film's levels against the substrate's, from where a common vacuum level puts them."}, "search": ["the learned potential PET-MAD, with D3's dispersion, relaxed 32 placings of 2 pairs of endings, and has a work of separation of 0.33 J/m² for this one", "Te ends, before relaxing and in one cell of its face, in Te, Te at 1.0 Å, Te at 2.1 Å", "LiNbO₃ ends, before relaxing and in one cell of its face, in O, O at 0.7 Å, O at 1.0 Å, Li₂Nb₂ at 1.7 Å (the cut goes through a plane of O₃, and leaves it partly filled, with O)"], "other_endings": ["in the same DFT with LiNbO₃ ending in O₂, O at 0.3 Å, Li₂Nb₂ at 1.0 Å, O₂ at 1.8 Å, which ranks 0.09 J/m² behind: valence offset −3.12 eV, conduction offset +1.51 eV, dipole +0.37 eV and work of separation 0.36 J/m², with a bare ionisation energy of 8.19 eV for LiNbO₃ and O–Te nearest across (its joined cell's furthest atom, of Li, moved 0.61 Å)"], "bonding": "shortest distance across 2.72 Å (O–Te, the film's atom first); contacts within 1.17 times their covalent radii and 0.7 Å of both atoms' shortest: Nb–Te 1.3 per nm² at 3.18 Å", "structure": {"cell_A": [[4.467, 5.95, 0.0], [-8.933, 5.95, 0.0], [0.0, 0.0, 57.6]], "symbols": "Te Te Te Te Te Te Te Te Te Te Te Te Te Te Te Te Te Te Te Te Te Te Te Te Te Te Te Te Te Te Te Te Te Te Te Te Te Te Te Te Te Te Te Te Te Te Te Te Te Te Te Te Te Te O O O Li Li Nb Nb O O O O O O Li Li Nb Nb O O O O O O Li Li Nb Nb O O O O O O Li Li Nb Nb O O O O O O Li Li Nb Nb O O O O O O Li Li Nb Nb O O O O O O Li Li Nb Nb O O O O O O Li Li Nb Nb O O O O O O Li Li Nb Nb O O O O O O Li Li Nb Nb O O O O O O Li Li Nb Nb O O O O O O Li Li Nb Nb O O O O O O Li Li Nb Nb O O O O O O Li Li Nb Nb O O O O O O Li Li Nb Nb O O O O O O Li Li Nb Nb O O O", "substrate_atoms": 54, "positions_from_the_learned_potential_A": [[-1.72, 5.84, 6.77], [-3.4, 7.85, 7.68], [-1.65, 9.83, 8.8], [-3.89, 5.94, 10.69], [-1.18, 7.93, 11.71], [-3.87, 9.92, 12.73], [-1.64, 5.95, 14.55], [-3.42, 7.93, 15.57], [-1.64, 9.92, 16.6], [-3.87, 5.95, 18.42], [-1.18, 7.93, 19.44], [-3.87, 9.92, 20.47], [-1.64, 5.95, 22.28], [-3.42, 7.93, 23.31], [-1.65, 9.91, 24.34], [-4.04, 5.94, 26.24], [-1.4, 7.93, 27.0], [-3.67, 9.89, 28.08], [-6.18, 5.84, 6.77], [1.07, 1.9, 7.68], [2.82, 3.88, 8.8], [-8.36, 5.94, 10.69], [-5.65, 7.93, 11.71], [0.59, 3.97, 12.73], [-6.11, 5.95, 14.55], [1.05, 1.98, 15.57], [2.83, 3.97, 16.6], [-8.34, 5.95, 18.42], [-5.65, 7.93, 19.44], [0.59, 3.97, 20.47], [-6.11, 5.95, 22.28], [1.05, 1.98, 23.31], [2.83, 3.95, 24.33], [-8.38, 6.14, 26.26], [-5.62, 7.96, 27.47], [0.39, 4.13, 28.24], [2.75, 5.84, 6.77], [1.07, 7.85, 7.68], [-1.65, 3.88, 8.8], [0.57, 5.94, 10.69], [-1.18, 1.98, 11.71], [-3.87, 3.97, 12.73], [2.83, 5.95, 14.55], [1.05, 7.93, 15.57], [-1.64, 3.97, 16.6], [0.59, 5.95, 18.42], [-1.18, 1.98, 19.44], [-3.87, 3.97, 20.47], [2.83, 5.95, 22.28], [1.05, 7.93, 23.31], [-1.68, 3.99, 24.36], [0.48, 5.99, 26.15], [-1.29, 2.06, 27.34], [-4.1, 3.88, 28.14], [-2.86, 9.8, 50.83], [-4.86, 7.21, 50.34], [-0.03, 1.34, 50.13], [-7.57, 6.1, 49.26], [-5.29, 8.84, 49.4], [2.77, 6.28, 49.67], [0.63, 3.1, 49.47], [2.28, 4.33, 49.53], [-6.81, 7.72, 48.5], [-2.3, 10.39, 48.31], [4.28, 5.74, 47.92], [-4.54, 6.23, 47.76], [-4.54, 8.88, 47.53], [1.32, 4.55, 46.67], [-0.84, 1.46, 46.87], [-6.01, 7.51, 46.84], [-3.79, 10.48, 46.84], [-6.86, 5.98, 46.18], [-2.37, 9.16, 45.91], [2.11, 2.92, 45.83], [-4.6, 7.35, 45.26], [-4.6, 10.66, 45.16], [-0.14, 1.48, 44.91], [-7.51, 6.01, 44.25], [-5.28, 8.98, 44.24], [2.94, 6.01, 44.25], [0.7, 3.03, 44.24], [2.1, 4.46, 43.58], [-6.84, 7.68, 43.33], [-2.38, 10.32, 43.24], [4.32, 5.86, 42.67], [-4.61, 6.19, 42.57], [-4.61, 8.92, 42.33], [1.42, 4.52, 41.67], [-0.81, 1.55, 41.66], [-6.0, 7.5, 41.67], [-3.76, 10.47, 41.66], [-6.84, 5.94, 41.0], [-2.38, 9.17, 40.75], [2.09, 2.89, 40.66], [-4.61, 7.35, 40.08], [-4.61, 10.66, 39.99], [-0.14, 1.48, 39.74], [-7.51, 6.01, 39.08], [-5.28, 8.98, 39.08], [2.94, 6.01, 39.08], [0.7, 3.03, 39.08], [2.1, 4.46, 38.41], [-6.84, 7.68, 38.17], [-2.38, 10.32, 38.08], [4.32, 5.86, 37.5], [-4.61, 6.19, 37.41], [-4.61, 8.92, 37.16], [1.42, 4.52, 36.5], [-0.81, 1.55, 36.49], [-6.0, 7.5, 36.5], [-3.76, 10.47, 36.49], [-6.84, 5.94, 35.83], [-2.39, 9.15, 35.53], [2.13, 2.92, 35.5], [-4.61, 7.34, 34.88], [-4.6, 10.65, 34.83], [-0.16, 1.54, 34.64], [-7.49, 5.91, 33.89], [-5.36, 9.0, 34.07], [2.96, 6.02, 33.95], [0.71, 3.06, 33.96], [2.21, 4.43, 33.24], [-6.76, 7.71, 33.02], [-2.51, 10.16, 32.8], [-8.9, 5.98, 32.55], [-4.61, 6.21, 32.18], [-4.5, 8.8, 31.26], [1.59, 4.47, 31.37], [-0.77, 1.67, 31.53], [-6.14, 7.54, 31.29], [-4.11, 10.75, 31.13], [-6.91, 5.82, 30.62], [1.75, 2.74, 30.46], [3.32, 5.37, 30.39], [1.61, 6.83, 50.83], [-0.39, 4.23, 50.34], [-4.5, 4.31, 50.13], [-3.1, 3.12, 49.26], [-0.82, 5.87, 49.4], [-1.7, 9.26, 49.67], [-3.84, 6.08, 49.47], [-2.19, 7.3, 49.53], [-2.34, 4.74, 48.5], [2.17, 7.41, 48.31], [-0.19, 8.71, 47.92], [-0.07, 3.26, 47.76], [-0.08, 5.9, 47.53], [-3.14, 7.52, 46.67], [-5.3, 4.44, 46.87], [-1.54, 4.54, 46.84], [0.67, 7.5, 46.84], [-2.4, 3.0, 46.18], [2.1, 6.19, 45.91], [-2.36, 5.9, 45.83], [-0.14, 4.38, 45.26], [-0.14, 7.68, 45.16], [-4.61, 4.46, 44.91], [-3.05, 3.03, 44.25], [-0.81, 6.01, 44.24], [-1.53, 8.98, 44.25], [-3.76, 6.01, 44.24], [-2.37, 7.43, 43.58], [-2.38, 4.7, 43.33], [2.09, 7.35, 43.24], [-0.14, 8.84, 42.67], [-0.14, 3.22, 42.57], [-0.14, 5.95, 42.33], [-3.05, 7.49, 41.67], [-5.28, 4.52, 41.66], [-1.53, 4.52, 41.67], [0.7, 7.5, 41.66], [-2.37, 2.97, 41.0], [2.09, 6.19, 40.75], [-2.38, 5.86, 40.66], [-0.14, 4.38, 40.08], [-0.14, 7.68, 39.99], [-4.61, 4.46, 39.74], [-3.05, 3.03, 39.08], [-0.81, 6.01, 39.08], [-1.53, 8.98, 39.08], [-3.76, 6.01, 39.08], [-2.37, 7.43, 38.41], [-2.38, 4.7, 38.17], [2.09, 7.35, 38.08], [-0.14, 8.84, 37.5], [-0.14, 3.22, 37.41], [-0.14, 5.95, 37.16], [-3.05, 7.49, 36.5], [-5.28, 4.52, 36.49], [-1.53, 4.52, 36.5], [0.7, 7.5, 36.49], [-2.37, 2.97, 35.83], [2.1, 6.2, 35.6], [-2.4, 5.84, 35.47], [-0.11, 4.44, 34.93], [-0.11, 7.69, 34.78], [-4.64, 4.43, 34.44], [-3.02, 3.02, 33.95], [-0.87, 6.02, 34.02], [-1.58, 8.97, 33.86], [-3.77, 6.01, 33.86], [-2.34, 7.35, 33.19], [-2.33, 4.71, 33.0], [2.11, 7.27, 32.82], [-0.29, 8.85, 32.06], [-0.07, 3.25, 32.32], [0.12, 5.79, 31.57], [-3.12, 7.32, 31.37], [-5.48, 4.63, 31.49], [-1.51, 4.62, 31.32], [0.78, 7.62, 31.18], [-2.12, 2.88, 30.71], [-2.46, 5.8, 30.39], [0.31, 7.59, 29.48]], "relaxed_positions_A": [[-1.72, 5.84, 6.77], [-3.4, 7.85, 7.68], [-1.65, 9.83, 8.8], [-3.89, 5.94, 10.69], [-1.18, 7.93, 11.71], [-3.87, 9.92, 12.73], [-1.64, 5.95, 14.55], [-3.42, 7.93, 15.57], [-1.64, 9.92, 16.6], [-3.87, 5.95, 18.42], [-1.18, 7.93, 19.44], [-3.87, 9.92, 20.47], [-1.64, 5.95, 22.28], [-3.42, 7.93, 23.31], [-1.64, 9.93, 24.33], [-3.98, 5.97, 26.21], [-1.39, 7.92, 26.95], [-3.71, 9.91, 28.05], [-6.18, 5.84, 6.77], [1.07, 1.9, 7.68], [2.82, 3.88, 8.8], [-8.36, 5.94, 10.69], [-5.65, 7.93, 11.71], [0.59, 3.97, 12.73], [-6.11, 5.95, 14.55], [1.05, 1.98, 15.57], [2.83, 3.97, 16.6], [-8.34, 5.95, 18.42], [-5.65, 7.93, 19.44], [0.59, 3.97, 20.47], [-6.11, 5.95, 22.28], [1.05, 1.98, 23.31], [2.85, 3.98, 24.3], [-8.34, 6.13, 26.21], [-5.69, 7.97, 27.35], [0.38, 4.1, 28.17], [2.75, 5.84, 6.77], [1.07, 7.85, 7.68], [-1.65, 3.88, 8.8], [0.57, 5.94, 10.69], [-1.18, 1.98, 11.71], [-3.87, 3.97, 12.73], [2.83, 5.95, 14.55], [1.05, 7.93, 15.57], [-1.64, 3.97, 16.6], [0.59, 5.95, 18.42], [-1.18, 1.98, 19.44], [-3.87, 3.97, 20.47], [2.83, 5.95, 22.28], [1.05, 7.93, 23.31], [-1.65, 4.0, 24.33], [0.51, 6.0, 26.11], [-1.31, 2.05, 27.24], [-4.09, 3.93, 28.08], [-2.83, 9.78, 50.81], [-4.82, 7.19, 50.33], [-0.0, 1.32, 50.11], [-7.54, 6.08, 49.24], [-5.26, 8.83, 49.38], [2.8, 6.26, 49.65], [0.66, 3.08, 49.45], [2.31, 4.31, 49.51], [-6.78, 7.7, 48.48], [-2.27, 10.37, 48.29], [4.31, 5.72, 47.9], [-4.51, 6.22, 47.74], [-4.51, 8.86, 47.52], [1.35, 4.53, 46.65], [-0.81, 1.45, 46.86], [-5.98, 7.5, 46.82], [-3.76, 10.46, 46.82], [-6.83, 5.96, 46.16], [-2.33, 9.14, 45.89], [2.14, 2.91, 45.81], [-4.57, 7.34, 45.24], [-4.57, 10.64, 45.14], [-0.11, 1.47, 44.89], [-7.48, 5.99, 44.23], [-5.25, 8.97, 44.22], [2.97, 5.99, 44.23], [0.73, 3.02, 44.23], [2.13, 4.44, 43.56], [-6.81, 7.66, 43.32], [-2.35, 10.31, 43.22], [4.35, 5.85, 42.65], [-4.58, 6.18, 42.56], [-4.58, 8.9, 42.31], [1.45, 4.5, 41.65], [-0.78, 1.53, 41.64], [-5.97, 7.48, 41.65], [-3.73, 10.46, 41.64], [-6.81, 5.93, 40.98], [-2.34, 9.15, 40.73], [2.12, 2.87, 40.64], [-4.58, 7.33, 40.06], [-4.58, 10.64, 39.97], [-0.11, 1.47, 39.73], [-7.48, 5.99, 39.06], [-5.25, 8.97, 39.06], [2.97, 5.99, 39.06], [0.73, 3.02, 39.06], [2.13, 4.44, 38.4], [-6.81, 7.66, 38.15], [-2.35, 10.31, 38.06], [4.35, 5.85, 37.48], [-4.58, 6.18, 37.39], [-4.58, 8.9, 37.14], [1.45, 4.5, 36.48], [-0.78, 1.53, 36.47], [-5.97, 7.48, 36.48], [-3.73, 10.46, 36.48], [-6.81, 5.93, 35.81], [-2.36, 9.14, 35.52], [2.15, 2.89, 35.49], [-4.59, 7.32, 34.87], [-4.58, 10.63, 34.83], [-0.13, 1.52, 34.63], [-7.46, 5.91, 33.86], [-5.32, 8.98, 34.03], [2.98, 6.0, 33.91], [0.73, 3.03, 33.93], [2.23, 4.41, 33.22], [-6.75, 7.69, 33.0], [-2.53, 10.13, 32.79], [-8.89, 5.98, 32.53], [-4.61, 6.2, 32.17], [-4.51, 8.8, 31.22], [1.62, 4.48, 31.31], [-0.76, 1.64, 31.48], [-6.15, 7.52, 31.26], [-4.12, 10.73, 31.09], [-6.92, 5.81, 30.61], [1.73, 2.72, 30.45], [3.29, 5.38, 30.41], [1.64, 6.81, 50.81], [-0.36, 4.22, 50.33], [-4.47, 4.3, 50.11], [-3.07, 3.1, 49.24], [-0.79, 5.85, 49.38], [-1.66, 9.24, 49.65], [-3.81, 6.06, 49.45], [-2.16, 7.29, 49.51], [-2.31, 4.72, 48.48], [2.2, 7.4, 48.29], [-0.16, 8.7, 47.9], [-0.04, 3.24, 47.74], [-0.05, 5.89, 47.52], [-3.11, 7.5, 46.65], [-5.27, 4.42, 46.86], [-1.51, 4.52, 46.82], [0.7, 7.49, 46.82], [-2.37, 2.98, 46.16], [2.13, 6.17, 45.89], [-2.33, 5.88, 45.81], [-0.11, 4.36, 45.24], [-0.11, 7.66, 45.14], [-4.58, 4.44, 44.89], [-3.02, 3.01, 44.23], [-0.78, 5.99, 44.22], [-1.5, 8.97, 44.23], [-3.73, 5.99, 44.23], [-2.34, 7.41, 43.56], [-2.34, 4.69, 43.32], [2.12, 7.33, 43.22], [-0.11, 8.82, 42.65], [-0.11, 3.2, 42.56], [-0.11, 5.93, 42.31], [-3.02, 7.48, 41.65], [-5.25, 4.5, 41.64], [-1.5, 4.5, 41.65], [0.73, 7.48, 41.64], [-2.34, 2.95, 40.98], [2.12, 6.17, 40.73], [-2.35, 5.84, 40.64], [-0.11, 4.36, 40.06], [-0.11, 7.66, 39.97], [-4.58, 4.44, 39.73], [-3.02, 3.01, 39.06], [-0.78, 5.99, 39.06], [-1.5, 8.97, 39.06], [-3.73, 5.99, 39.06], [-2.34, 7.41, 38.4], [-2.34, 4.69, 38.15], [2.12, 7.33, 38.06], [-0.11, 8.82, 37.48], [-0.11, 3.2, 37.39], [-0.11, 5.93, 37.14], [-3.02, 7.48, 36.48], [-5.25, 4.5, 36.47], [-1.5, 4.5, 36.48], [0.73, 7.48, 36.48], [-2.34, 2.95, 35.81], [2.13, 6.19, 35.58], [-2.39, 5.81, 35.47], [-0.09, 4.42, 34.91], [-0.09, 7.67, 34.78], [-4.63, 4.42, 34.43], [-2.99, 2.99, 33.91], [-0.82, 6.0, 33.96], [-1.56, 8.96, 33.83], [-3.75, 5.99, 33.83], [-2.32, 7.33, 33.18], [-2.32, 4.69, 32.98], [2.1, 7.24, 32.82], [-0.29, 8.84, 32.07], [-0.08, 3.22, 32.3], [0.12, 5.77, 31.56], [-3.11, 7.32, 31.33], [-5.47, 4.61, 31.42], [-1.5, 4.6, 31.29], [0.77, 7.61, 31.14], [-2.12, 2.86, 30.69], [-2.46, 5.78, 30.39], [0.25, 7.56, 29.48]], "largest_force_eV_per_A": 0.029}, "notes_on_the_results": {"warnings": ["LiNbO₃'s bare levels, and so the dipole, are those of its partly filled plane, and may be far from a real surface's. So may the line-up, where the crystals hardly bond.", "The joined cell has rearranged, moving an atom of O in LiNbO₃ by 1.5 Å, and another search could end elsewhere."]}, "run_times": ["structure search with the learned potential PET-MAD and D3 (214 atoms): 424 s on 16 vCPUs (Intel Xeon).", "r²SCAN+rVV10 potentials and edges of a bulk crystal in our DFT code, 2 runs (3 to 10 atoms): 4 to 6 s each on 16 vCPUs (AMD EPYC).", "HSE06 band edges of a bulk crystal in our DFT code, 2 runs (3 to 10 atoms): 7 to 9 s each on 16 vCPUs (AMD EPYC).", "r²SCAN+rVV10 relaxation of a slab in our DFT code, 5 runs (54 to 214 atoms): 60 to 1,722 s each on 16 vCPUs (AMD EPYC, Intel Xeon).", "r²SCAN+rVV10 single point of a slab in our DFT code, 5 runs (54 to 214 atoms): 40 to 563 s each on 16 vCPUs (AMD EPYC, Intel Xeon)."]}